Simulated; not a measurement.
{"series": "The 180° wall on (21-30), an IDB* with a kink every 2½ cells, whose step moves those kinks, in bulk CuI that is strained across its polar axis", "what_changes": "the biaxial strain", "about": "These values are gathered from the members' own records, and the series may have further members that aren't given here. A pair of members is compared in the methods that have both. The methods disagree on it if two put it in opposite orders, each by more than any stated margin, and it's otherwise too close to tell if one is within that margin. Signs are counted likewise. A percentage is null where the mean size is within the margin. Agreement between methods doesn't show that they're right.", "quantities": [{"quantity": "the wall's energy, in mJ/m²", "methods_and_checks": ["Plane-wave PAW DFT at 0 K in the DFT code. r²SCAN+rVV10, r²SCAN and PBEsol each have their own structures, and the LDA and HSE06 are single points on the first's, scaled to their own lattices. No directly measured wall energy was found to check these against."], "members": [{"member": "−3%", "note": "The values are those of the plain join, though the search found a lower structure in at least one functional.", "r²SCAN+rVV10": 10.4, "r²SCAN": 19.8, "PBEsol": 12.6, "LDA": 13.8, "HSE06": 68.9}, {"member": "0%", "note": "The values are those of the plain join, though the search found a lower structure in at least one functional.", "r²SCAN+rVV10": 28.4, "r²SCAN": 35.3, "PBEsol": 32.8, "LDA": 38.4, "HSE06": 77.5}, {"member": "+3%", "r²SCAN+rVV10": 39.5, "r²SCAN": 43.5, "PBEsol": 44.0, "LDA": 53.4, "HSE06": 79.1}], "agreement": {"margin": 2.0, "all methods": {"on_each_member's_sign": {"agree": 3, "disagree": 0}, "on_each_pair's_order": {"agree": 2, "disagree": 0, "too_close_to_tell": 1}}, "r²SCAN against r²SCAN+rVV10": {"on_each_member's_sign": {"agree": 3, "disagree": 0}, "on_each_pair's_order": {"agree": 3, "disagree": 0}, "mean_difference": 6.77, "mean_absolute_difference_as_percent_of_the_mean_size": 25.9, "mean_absolute_difference_in_changes_between_members_as_percent_of_their_mean_size": 18.6}, "PBEsol against r²SCAN+rVV10": {"on_each_member's_sign": {"agree": 3, "disagree": 0}, "on_each_pair's_order": {"agree": 3, "disagree": 0}, "mean_difference": 3.7, "mean_absolute_difference_as_percent_of_the_mean_size": 14.2, "mean_absolute_difference_in_changes_between_members_as_percent_of_their_mean_size": 7.9}, "LDA against r²SCAN+rVV10": {"on_each_member's_sign": {"agree": 3, "disagree": 0}, "on_each_pair's_order": {"agree": 3, "disagree": 0}, "mean_difference": 9.1, "mean_absolute_difference_as_percent_of_the_mean_size": 34.9, "mean_absolute_difference_in_changes_between_members_as_percent_of_their_mean_size": 36.1}, "HSE06 against r²SCAN+rVV10": {"on_each_member's_sign": {"agree": 3, "disagree": 0}, "on_each_pair's_order": {"agree": 2, "disagree": 0, "too_close_to_tell": 1}, "mean_difference": 49.1, "mean_absolute_difference_as_percent_of_the_mean_size": 188.0, "mean_absolute_difference_in_changes_between_members_as_percent_of_their_mean_size": 64.9}}}, {"quantity": "the barrier to one step of the whole wall, in mJ/m²", "methods_and_checks": ["Plane-wave PAW DFT at 0 K in the DFT code. r²SCAN+rVV10, r²SCAN and PBEsol each have their own structures, and the LDA and HSE06 are single points on the first's, scaled to their own lattices. These barriers are for a periodic cell, and none has been checked against a measurement. In AlN eight defects' effects on one changed by 100% of their mean size, on average, in a cell of twice the area."], "members": [{"member": "−3%", "note": "The values are those of the plain join, though the search found a lower structure in at least one functional. In r²SCAN+rVV10: The band passes a form that lies at least 89 meV below both its ends (22% of its height), which the values leave out. In r²SCAN: The band passes a form that lies at least 59 meV below both its ends (17% of its height), which the values leave out. In PBEsol: The band passes a form that lies at least 103 meV below both its ends (23% of its height), which the values leave out. A barrier is its band's top over that join, and the images can step over a well. ", "r²SCAN+rVV10": 66.9, "r²SCAN": 59.4, "PBEsol": 71.4, "LDA": 84.6, "HSE06": 40.9}, {"member": "0%", "note": "The values are those of the plain join, though the search found a lower structure in at least one functional. In r²SCAN+rVV10: The band passes a form that lies at least 44 meV below both its ends (15% of its height), which the values leave out. A barrier is its band's top over that join, and the images can step over a well. ", "r²SCAN+rVV10": 51.3, "r²SCAN": 44.2, "PBEsol": 55.5, "LDA": 66.2, "HSE06": 26.5}, {"member": "+3%", "r²SCAN+rVV10": 37.6, "r²SCAN": 32.2, "PBEsol": 41.3, "LDA": 48.8, "HSE06": 15.0}], "agreement": {"margin": 2.0, "all methods": {"on_each_member's_sign": {"agree": 3, "disagree": 0}, "on_each_pair's_order": {"agree": 3, "disagree": 0}}, "r²SCAN against r²SCAN+rVV10": {"on_each_member's_sign": {"agree": 3, "disagree": 0}, "on_each_pair's_order": {"agree": 3, "disagree": 0}, "mean_difference": -6.67, "mean_absolute_difference_as_percent_of_the_mean_size": 12.8, "mean_absolute_difference_in_changes_between_members_as_percent_of_their_mean_size": 7.2}, "PBEsol against r²SCAN+rVV10": {"on_each_member's_sign": {"agree": 3, "disagree": 0}, "on_each_pair's_order": {"agree": 3, "disagree": 0}, "mean_difference": 4.13, "mean_absolute_difference_as_percent_of_the_mean_size": 8.0, "mean_absolute_difference_in_changes_between_members_as_percent_of_their_mean_size": 2.7}, "LDA against r²SCAN+rVV10": {"on_each_member's_sign": {"agree": 3, "disagree": 0}, "on_each_pair's_order": {"agree": 3, "disagree": 0}, "mean_difference": 14.6, "mean_absolute_difference_as_percent_of_the_mean_size": 28.1, "mean_absolute_difference_in_changes_between_members_as_percent_of_their_mean_size": 22.2}, "HSE06 against r²SCAN+rVV10": {"on_each_member's_sign": {"agree": 3, "disagree": 0}, "on_each_pair's_order": {"agree": 3, "disagree": 0}, "mean_difference": -24.5, "mean_absolute_difference_as_percent_of_the_mean_size": 47.1, "mean_absolute_difference_in_changes_between_members_as_percent_of_their_mean_size": 11.6}}}]}